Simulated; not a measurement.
{"series": "Ordered monolayers: R = undec-10-enyl; hydroxylated α-Al₂O₃(0001), with 15.3 bridging OH per nm²; 3.41 molecules per nm²", "what_changes": "the head", "about": "These values are gathered from the members' own records, and the series may have further members that aren't given here. A pair of members is compared in the methods that have both. The methods disagree on it if two put it in opposite orders, each by more than any stated margin, and it's otherwise too close to tell if one is within that margin. Signs are counted likewise. A percentage is null where the mean size is within the margin. Agreement between methods doesn't show that they're right.", "quantities": [{"quantity": "the energy of the equation, per molecule, in eV", "methods_and_checks": ["Plane-wave PAW DFT in VASP 6.6.1, at 0 K with no vibrations. rev-vdW-DF2 relaxed the structures, and r²SCAN+rVV10, optB88-vdW and BEEF-vdW are single points on those. These calculations missed our marks against measured monolayers, as their changes of work function are off by 69 to 87%, mostly too negative, and their energies are unchecked. A second, harder search of 55 random layers found a packing over 0.1 eV lower for 3 of them, by up to 0.3 eV (16%). It moved their changes of work function, which depend strongly on the packing, by about 0.14 eV (12%) on average, and by up to 1.6 eV."], "members": [{"member": "O–H* + R–Si(OH)₃ → O–Si(OH)₂R* + H₂O", "rev-vdW-DF2": -1.16, "r²SCAN+rVV10": -1.17, "optB88-vdW": -1.58, "BEEF-vdW": -0.6}, {"member": "O–H* + R–SiMe₂(NMe₂) → O–SiMe₂R* + HNMe₂", "note": "This layer is overcrowded: in rev-vdW-DF2 that of 2.56 per nm², at -0.94 eV a molecule, is lower even per area.", "rev-vdW-DF2": -0.08, "r²SCAN+rVV10": -0.16, "optB88-vdW": -0.51, "BEEF-vdW": 0.55}], "agreement": {"margin": 0.1, "all methods": {"on_each_member's_sign": {"agree": 1, "disagree": 1}, "on_each_pair's_order": {"agree": 1, "disagree": 0}}, "r²SCAN+rVV10 against rev-vdW-DF2": {"on_each_member's_sign": {"agree": 1, "disagree": 0, "too_close_to_tell": 1}, "on_each_pair's_order": {"agree": 1, "disagree": 0}, "mean_difference": -0.045, "mean_absolute_difference_as_percent_of_the_mean_size": 7.3, "mean_absolute_difference_in_changes_between_members_as_percent_of_their_mean_size": 6.5}, "optB88-vdW against rev-vdW-DF2": {"on_each_member's_sign": {"agree": 1, "disagree": 0, "too_close_to_tell": 1}, "on_each_pair's_order": {"agree": 1, "disagree": 0}, "mean_difference": -0.425, "mean_absolute_difference_as_percent_of_the_mean_size": 68.5, "mean_absolute_difference_in_changes_between_members_as_percent_of_their_mean_size": 0.9}, "BEEF-vdW against rev-vdW-DF2": {"on_each_member's_sign": {"agree": 1, "disagree": 0, "too_close_to_tell": 1}, "on_each_pair's_order": {"agree": 1, "disagree": 0}, "mean_difference": 0.595, "mean_absolute_difference_as_percent_of_the_mean_size": 96.0, "mean_absolute_difference_in_changes_between_members_as_percent_of_their_mean_size": 6.5}}}, {"quantity": "the change of work function, in eV", "methods_and_checks": ["Plane-wave PAW DFT in VASP 6.6.1, at 0 K with no vibrations. rev-vdW-DF2 relaxed the structures, and r²SCAN+rVV10, optB88-vdW and BEEF-vdW are single points on those. These calculations missed our marks against measured monolayers, as their changes of work function are off by 69 to 87%, mostly too negative, and their energies are unchecked. A second, harder search of 55 random layers found a packing over 0.1 eV lower for 3 of them, by up to 0.3 eV (16%). It moved their changes of work function, which depend strongly on the packing, by about 0.14 eV (12%) on average, and by up to 1.6 eV."], "members": [{"member": "O–H* + R–Si(OH)₃ → O–Si(OH)₂R* + H₂O", "rev-vdW-DF2": 1.85, "r²SCAN+rVV10": 1.92, "optB88-vdW": 1.85, "BEEF-vdW": 1.86}, {"member": "O–H* + R–SiMe₂(NMe₂) → O–SiMe₂R* + HNMe₂", "note": "This layer is overcrowded: in rev-vdW-DF2 that of 2.56 per nm², at -0.94 eV a molecule, is lower even per area.", "rev-vdW-DF2": 0.75, "r²SCAN+rVV10": 0.82, "optB88-vdW": 0.76, "BEEF-vdW": 0.79}], "agreement": {"margin": 0.3, "all methods": {"on_each_member's_sign": {"agree": 2, "disagree": 0}, "on_each_pair's_order": {"agree": 1, "disagree": 0}}, "r²SCAN+rVV10 against rev-vdW-DF2": {"on_each_member's_sign": {"agree": 2, "disagree": 0}, "on_each_pair's_order": {"agree": 1, "disagree": 0}, "mean_difference": 0.07, "mean_absolute_difference_as_percent_of_the_mean_size": 5.4, "mean_absolute_difference_in_changes_between_members_as_percent_of_their_mean_size": 0.0}, "optB88-vdW against rev-vdW-DF2": {"on_each_member's_sign": {"agree": 2, "disagree": 0}, "on_each_pair's_order": {"agree": 1, "disagree": 0}, "mean_difference": 0.005, "mean_absolute_difference_as_percent_of_the_mean_size": 0.4, "mean_absolute_difference_in_changes_between_members_as_percent_of_their_mean_size": 0.9}, "BEEF-vdW against rev-vdW-DF2": {"on_each_member's_sign": {"agree": 2, "disagree": 0}, "on_each_pair's_order": {"agree": 1, "disagree": 0}, "mean_difference": 0.025, "mean_absolute_difference_as_percent_of_the_mean_size": 1.9, "mean_absolute_difference_in_changes_between_members_as_percent_of_their_mean_size": 2.7}}}]}